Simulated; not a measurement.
{"title": "Diffusion of Ar through NbSi₂, as an interstitial", "series": ["Ar in silicides, between the sites", "Light impurities in NbSi₂, between the sites"], "method": "Plane-wave PAW DFT in VASP 6.6.1, in a neutral periodic cell of the ideal crystal, of fixed size, with no spin–orbit coupling. The supercells have no spin, though PBEsol tested the guest's main structures for a moment. The learned potentials PET-OMat-S 1.0 and PET-MAD-S 1.6 proposed structures and shaped the optimiser's steps, and give none of the values. r²SCAN relaxed them with quicker settings: a coarse 2×2×2 k-mesh, a smearing of 0.2 eV, a cutoff of 400 eV, and softer PAW datasets, some with fewer semicore shells. Those also gave the guest's force constants, by central differences with the host held still. Its final energies are single points at 500 eV, with the recommended or harder datasets, on a 5×4×4 mesh in the coarse mesh's density (Harris's energy), extrapolated from a smearing of 0.1 eV to none. For those each structure was given any symmetry that it had within 0.1 Å, and stretched to those datasets' lattice, which was relaxed at 800 eV. r²SCAN+rVV10, PBEsol and RPBE gave single points at those structures on the coarse mesh, stretched to each one's own lattice (for r²SCAN+rVV10 only to first order, by the pressure), and take r²SCAN's correction for the mesh and its force constants. Each relaxed its own gases and elements.", "search": "Between them the potentials found 27 forms and tried 109 paths. r²SCAN's runs on those that could matter numbered 43 for single points, 7 for relaxations and 7 for searches for saddles. Each new saddle that converged was followed down to its ends. Twenty random cases were searched again, harder and from another seed but with the same potentials. They gave no path that was over 0.02 eV (1%) lower. The guest may push out a host atom that stays near, but the crystal has no other defect. In a real film, grain boundaries are often much faster than the lattice.", "definitions": "A migration barrier is the highest saddle of the lowest path found on which the guest can travel without end in those directions, over its lowest form. Directions are on the conventional cell's three axes. The diffusivity is a lone interstitial's, from harmonic transition-state theory for each hop found, summed over the crystal's network of them. It counts only the guest's own vibrations, and leaves out the host's, tunnelling, recrossing, expansion, melting and changes of phase. The theory fails where a barrier is under a few kT, and an error of 0.1 eV is 0.75 decades at 400 °C. The activation energy and D₀ are those of the tangent to ln D against 1/kT. The permeability is the interstitials' steady flux times a film's thickness, with 1 bar of each named gas on one side and no guest on the other. It assumes a dilute solution, surfaces in equilibrium with the gases, and that no compound of the guest forms, so under a reactive gas it's only a coefficient, to be scaled down to the guest's real activity. A relaxation volume is the defect's swelling of the crystal at a fixed shape: the rise in the cell's pressure times its volume, over the bulk modulus for an even scaling of the perfect crystal. A free crystal's can differ much where the crystal is anisotropic or its atoms shift under pressure, and a small one even in sign. The strain energy is roughly what the even swelling would release, and hasn't been taken off.", "known_errors": "We found no sound measurement for this sort of guest and host, so these values are unchecked. In tests, a still finer mesh moved barriers by up to 0.04 eV (3%) in eight cases, harder datasets at 600 eV by up to 0.01 eV (1%) in six, and a self-consistent density by as much in five. The fine mesh's own correction can be 0.2 eV (about 10%), so the path that the coarse one chose may not be quite the lowest. The cell's size wasn't tested. Relaxation volumes come from the coarse mesh, and were up to 12% off for five interstitials, and probably about 20% for copper's vacancy, though one doubtful test gave 50%. A hop that seemed to lie well under the highest had only one single point, which can miss its top.", "doubts": ["Some of these results are doubtful; see the notes after them."], "host": {"name": "NbSi₂", "structure": "CrSi₂ type", "space_group": "P6_222 (180)", "r²SCAN lattice constants, Å": [4.794, 4.794, 6.579], "r²SCAN bulk modulus, under a uniform stretch with no relaxation, GPa": 185, "supercell": "162 sites, about 13 Å or more from their images", "formation energy, eV per atom": {"r²SCAN": -0.53, "r²SCAN+rVV10": -0.56, "PBEsol": -0.66, "RPBE": -0.53}, "r²SCAN mean Bader charges, e": {"Nb": 0.88, "Si": -0.44}}, "traps": "In r²SCAN, the Nb vacancy binds this guest by 4.34 eV. In r²SCAN, the Si vacancy binds this guest by 5.34 eV. With vacancies in equilibrium, r²SCAN has at most about 10^-21 of the guests as interstitials at 400 °C. So a measured diffusivity would be that much lower, unless the guest moves faster with vacancies, which wasn't calculated. Such traps lower the effective diffusivity, but not the steady permeation by interstitials.", "values": {"migration barrier along [0 0 1], eV": {"static": {"r²SCAN": 0.79, "r²SCAN+rVV10": 0.8, "PBEsol": 0.82, "RPBE": 0.71}, "with zero-point energies": {"r²SCAN": 0.79, "r²SCAN+rVV10": 0.79, "PBEsol": 0.81, "RPBE": 0.7}}, "migration barrier in all three dimensions, eV": {"static": {"r²SCAN": 1.15, "r²SCAN+rVV10": 1.16, "PBEsol": 0.99, "RPBE": 0.96}, "with zero-point energies": {"r²SCAN": 1.15, "r²SCAN+rVV10": 1.16, "PBEsol": 0.98, "RPBE": 0.96}}, "agreement": "r²SCAN, r²SCAN+rVV10, PBEsol and RPBE put the lowest static barrier from 0.71 to 0.82 eV, a spread of 14% of r²SCAN's value.", "diffusivity in the fastest direction": {"direction, in r²SCAN at 400 °C": "along [0 0 1]", "log₁₀ D, with D in m²/s": {"100 °C": {"r²SCAN": -18.3, "r²SCAN+rVV10": -18.3, "PBEsol": -18.1, "RPBE": -17.2}, "400 °C": {"r²SCAN": -13.6, "r²SCAN+rVV10": -13.6, "PBEsol": -13.3, "RPBE": -13.0}, "800 °C": {"r²SCAN": -11.4, "r²SCAN+rVV10": -11.5, "PBEsol": -11.2, "RPBE": -11.1}}, "activation energy at 400 °C, eV": {"r²SCAN": 0.77, "r²SCAN+rVV10": 0.77, "PBEsol": 0.77, "RPBE": 0.69}, "log₁₀ D₀ at 400 °C, with D₀ in m²/s": {"r²SCAN": -7.8, "r²SCAN+rVV10": -7.8, "PBEsol": -7.5, "RPBE": -7.8}}, "diffusivity in the slowest direction": {"direction, in r²SCAN at 400 °C": "within the (0 0 1) plane", "log₁₀ D, with D in m²/s": {"100 °C": {"r²SCAN": -22.4, "r²SCAN+rVV10": -22.6, "PBEsol": -19.8, "RPBE": -20.0}, "400 °C": {"r²SCAN": -15.5, "r²SCAN+rVV10": -15.6, "PBEsol": -14.1, "RPBE": -14.3}, "800 °C": {"r²SCAN": -12.4, "r²SCAN+rVV10": -12.5, "PBEsol": -11.7, "RPBE": -11.8}}, "activation energy at 400 °C, eV": {"r²SCAN": 1.13, "r²SCAN+rVV10": 1.14, "PBEsol": 0.89, "RPBE": 0.92}, "log₁₀ D₀ at 400 °C, with D₀ in m²/s": {"r²SCAN": -7.1, "r²SCAN+rVV10": -7.1, "PBEsol": -7.4, "RPBE": -7.4}}, "log₁₀ of the permeability in the fastest direction, in atoms m⁻¹ s⁻¹": {"under Ar": {"100 °C": {"r²SCAN": -139.0, "r²SCAN+rVV10": -138.0, "PBEsol": -136.1, "RPBE": -140.4}, "400 °C": {"r²SCAN": -70.5, "r²SCAN+rVV10": -69.9, "PBEsol": -68.9, "RPBE": -71.3}, "800 °C": {"r²SCAN": -38.7, "r²SCAN+rVV10": -38.3, "PBEsol": -37.7, "RPBE": -39.2}}}}, "the lowest form, in r²SCAN": {"form": "The guest is on a site of Si, 0.23 Å from its centre. Site with no atom of its own within 0.7 Å: Si (2.6 Å from the guest). An atom of Si (3.0 Å from the guest) lies off the sites, or shares one. An atom of Si (3.5 Å from the guest) lies off the sites, or shares one.", "guest's nearest atoms' distances, Å": {"Nb": [2.68, 2.69, 2.8, 2.89, 3.0], "Si": [2.81, 2.94, 2.96, 2.96, 2.98, 3.23, 3.26, 3.29, 3.38]}, "guest's Bader charge, e": -0.22, "guest's Bader volume, Å³": 15.2, "quanta of the guest's vibrations, meV": [22, 25, 27], "relaxation volume, Å³": 28.4, "strain energy of the fixed cell, eV": 0.2, "atoms around the guest (x y z from it, Å)": "Nb -1.07 0.62 2.38; Nb 0.19 -1.59 -2.16; Nb 0.18 2.79 0.10; Si 0.18 1.53 -2.35; Nb -2.39 -1.62 0.11; Si 1.44 -0.80 2.43; Si -2.19 1.93 0.50; Si 2.64 1.34 0.10; Si 0.07 -2.98 0.08; Nb 2.59 -1.52 0.11; Si 2.48 -0.09 -2.08; Si 1.34 1.91 2.27; Si -2.14 -0.62 -2.43; Si -1.06 -2.25 2.29; Si -3.31 0.60 -0.95"}, "the highest saddle for travel along [0 0 1], in r²SCAN": {"on a hop in which": "an atom of Si moves 2.72 Å, the guest moves 1.67 Å, an atom of Si moves 1.62 Å and an atom of Si moves 1.21 Å", "form": "The guest lies 0.73 Å from the nearest site, which is one of Si. Sites with no atom of their own within 0.7 Å: Si (0.7 Å from the guest), Si (1.8 Å from the guest), Si (3.2 Å from the guest). An atom of Si (2.6 Å from the guest) lies off the sites, or shares one. An atom of Si (2.7 Å from the guest) lies off the sites, or shares one. An atom of Si (3.7 Å from the guest) lies off the sites, or shares one.", "guest's nearest atoms' distances, Å": {"Nb": [2.5, 2.54, 3.14, 3.14, 3.18], "Si": [2.59, 2.67, 2.81, 2.81, 2.95, 2.99]}, "guest's Bader charge, e": -0.28, "guest's Bader volume, Å³": 14.4, "quanta of the guest's vibrations, meV": [29, 33, 35], "relaxation volume, Å³": 29.0, "strain energy of the fixed cell, eV": 0.2, "atoms around the guest (x y z from it, Å)": "Nb -1.62 0.95 1.65; Nb 2.12 -1.27 -0.55; Si 1.41 -0.84 2.01; Si -1.27 1.10 -2.07; Si 2.14 1.74 -0.55; Si -0.46 -2.69 -0.66; Si 0.83 2.33 1.60; Si -1.59 -1.97 1.59; Nb -2.83 -1.20 -0.66; Nb -0.35 3.06 -0.63; Nb -0.37 -1.26 -2.90; Si -2.96 1.58 -0.48; Si 2.32 0.20 -2.58"}, "the highest saddle for travel in all three dimensions, in r²SCAN": {"on a hop in which": "the guest moves 1.94 Å, an atom of Si moves 1.58 Å and an atom of Si moves 1.58 Å", "form": "The guest lies 1.7 Å from the nearest site, which is one of Si. Sites with no atom of their own within 0.7 Å: Si (1.7 Å from the guest), Si (1.7 Å from the guest). An atom of Si (2.6 Å from the guest) lies off the sites, or shares one. An atom of Si (2.6 Å from the guest) lies off the sites, or shares one.", "guest's nearest atoms' distances, Å": {"Nb": [2.33, 2.33], "Si": [2.62, 2.62, 2.65, 2.65, 3.02, 3.02]}, "guest's Bader charge, e": -0.34, "guest's Bader volume, Å³": 13.9, "quanta of the guest's vibrations across the path, meV": [42, 49], "relaxation volume, Å³": 32.1, "strain energy of the fixed cell, eV": 0.25, "atoms around the guest (x y z from it, Å)": "Nb -1.46 -1.29 1.28; Nb 1.46 -1.29 -1.28; Si -1.87 0.69 -1.70; Si 1.87 0.69 1.70; Si -1.38 1.87 1.27; Si 1.38 1.87 -1.27; Si 1.14 -2.57 1.09; Si -1.14 -2.57 -1.09; Nb -1.21 3.10 -1.08; Nb 1.21 3.10 1.08"}, "path": {"about": "These hops can be repeated without end, with any steps between forms that differ by under 0.35 Å, which are taken to have no barrier and aren't listed. Energies here are r²SCAN's with the quicker settings, which can be 0.1 eV or more off, over form A, which is the lowest. A form with no energy wasn't fully relaxed in DFT, and its shape may be a learned potential's. A is in none of these hops, so the barrier includes their forms' height over it, and reaching them from A may cost more.", "forms": {"A": {"energy, eV": 0.0, "form": "The guest is on a site of Si, 0.23 Å from its centre. Site with no atom of its own within 0.7 Å: Si (2.6 Å from the guest). An atom of Si (3.0 Å from the guest) lies off the sites, or shares one. An atom of Si (3.5 Å from the guest) lies off the sites, or shares one.", "guest's nearest atoms' distances, Å": {"Nb": [2.68, 2.69, 2.8, 2.89, 3.0], "Si": [2.81, 2.94, 2.96, 2.96, 2.98, 3.23, 3.26, 3.29, 3.38]}}, "B": {"energy, eV": 0.03, "form": "The guest lies 1.28 Å from the nearest site, which is one of Si. Sites with no atom of their own within 0.7 Å: Si (1.3 Å from the guest), Si (1.3 Å from the guest). An atom of Si (2.5 Å from the guest) lies off the sites, or shares one. An atom of Si (2.5 Å from the guest) lies off the sites, or shares one.", "guest's nearest atoms' distances, Å": {"Nb": [2.47, 2.47], "Si": [2.49, 2.49, 2.84, 2.84, 2.85, 2.85]}}, "C": {"energy, eV": 0.22, "form": "The guest is on a site of Si, 0.45 Å from its centre. Site with no atom of its own within 0.7 Å: Si (2.1 Å from the guest). An atom of Si (3.0 Å from the guest) lies off the sites, or shares one. An atom of Si (3.1 Å from the guest) lies off the sites, or shares one.", "guest's nearest atoms' distances, Å": {"Nb": [2.55, 2.65, 2.92, 2.99, 3.15], "Si": [2.82, 2.91, 3.0, 3.03, 3.1, 3.11, 3.13, 3.16, 3.3]}}, "D": {"energy, eV": 0.14, "form": "The guest is on a site of Si, 0.2 Å from its centre. Site with no atom of its own within 0.7 Å: Si (2.4 Å from the guest). An atom of Si (3.2 Å from the guest) lies off the sites, or shares one. An atom of Si (3.2 Å from the guest) lies off the sites, or shares one.", "guest's nearest atoms' distances, Å": {"Nb": [2.71, 2.71, 2.75, 2.75, 3.18], "Si": [2.82, 2.82, 3.0, 3.0, 3.16, 3.16, 3.18, 3.18, 3.45, 3.45]}}}, "hops": [{"from": "B", "to": "C", "in which": "an atom of Si moves 2.72 Å, the guest moves 1.67 Å, an atom of Si moves 1.62 Å and an atom of Si moves 1.21 Å", "top, eV": 0.76}, {"from": "C", "to": "D", "in which": "an atom of Si moves 1.52 Å, an atom of Si moves 1.46 Å and an atom of Si moves 1.02 Å", "top, eV": 0.65}, {"from": "D", "to": "C", "in which": "an atom of Si moves 1.52 Å, an atom of Si moves 1.46 Å and an atom of Si moves 1.02 Å", "top, eV": 0.65}, {"from": "C", "to": "B", "in which": "an atom of Si moves 2.72 Å, the guest moves 1.67 Å, an atom of Si moves 1.62 Å and an atom of Si moves 1.21 Å", "top, eV": 0.76}]}, "notes_on_the_results": {"doubts": ["In the lowest interstitial at least one of the host's atoms has left its own site, which may take a high barrier. The values assume that such an atom stays near, though it may go off altogether and leave the guest with a vacancy.", "The fixed cell holds 0.25 eV of strain with the highest saddle of a further direction, and in a larger one its energy would probably be lower by half of that or more.", "At a limiting saddle it's mostly the host's atoms that move, so its prefactor assumes a quantum of 20 meV for them."]}, "run_times": ["a perfect crystal, relaxed in r²SCAN in VASP, 4 runs (1 to 9 atoms): 56 to 686 s each on 32 vCPUs (AMD EPYC, Intel Xeon).", "a perfect crystal, relaxed in PBEsol in VASP, 3 runs (1 to 9 atoms): 35 to 513 s each on 32 vCPUs (AMD EPYC).", "a perfect crystal, relaxed in RPBE in VASP, 3 runs (1 to 9 atoms): 33 to 371 s each on 32 vCPUs (AMD EPYC, Intel Xeon).", "a perfect crystal, relaxed in r²SCAN+rVV10 in VASP, 3 runs (1 to 9 atoms): 77 to 641 s each on 32 vCPUs (AMD EPYC).", "a reference gas, relaxed in r²SCAN in VASP, with its vibrations (1 atoms): 55 s on 16 vCPUs (AMD EPYC).", "a reference gas, relaxed in PBEsol in VASP, with its vibrations (1 atoms): 25 s on 16 vCPUs (Intel Xeon).", "a reference gas, relaxed in RPBE in VASP, with its vibrations (1 atoms): 31 s on 16 vCPUs (AMD EPYC).", "a reference gas, relaxed in r²SCAN+rVV10 in VASP, with its vibrations (1 atoms): 80 s on 16 vCPUs (Intel Xeon).", "single points in r²SCAN and r²SCAN+rVV10 in VASP, with Bader charges by critic2, and r²SCAN's levels on the fine mesh, 9 runs (162 to 163 atoms): 4,396 to 16,622 s each on 32 vCPUs (AMD EPYC, Intel Xeon).", "a PBEsol single point in VASP, on the coarse mesh, 9 runs (162 to 163 atoms): 1,119 to 3,272 s each on 16 vCPUs (AMD EPYC, Intel Xeon).", "a RPBE single point in VASP, on the coarse mesh, 9 runs (162 to 163 atoms): 1,099 to 3,029 s each on 16 vCPUs (AMD EPYC, Intel Xeon).", "a search for forms and paths with the learned potential PET-OMat-S 1.0, which only proposes structures (163 atoms): 854 s on 8 vCPUs (Intel Xeon).", "a search for forms and paths with the learned potential PET-MAD-S 1.6, which only proposes structures (163 atoms): 1,342 s on 8 vCPUs (Intel Xeon).", "the choice of the next runs, with any further paths from the learned potential PET-OMat-S 1.0, 11 runs: 1 to 341 s each on 4 vCPUs (AMD EPYC, Intel Xeon).", "a r²SCAN single point in VASP, to screen a proposed structure, 43 runs (163 atoms): 901 to 5,498 s each on 16 vCPUs (AMD EPYC, Intel Xeon).", "a r²SCAN relaxation in VASP, with the guest's force constants, 7 runs (163 atoms): 5,297 to 13,105 s each on 32 vCPUs (AMD EPYC, Intel Xeon).", "a r²SCAN search for a saddle in VASP, with the guest's force constants and a descent to its ends, 7 runs (163 atoms): 2,603 to 29,266 s each on 32 vCPUs (AMD EPYC).", "PBEsol single points in VASP, with and without spin, 2 runs (163 atoms): 6,431 to 7,629 s each on 16 vCPUs (AMD EPYC, Intel Xeon)."]}